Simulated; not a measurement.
{"series": "Adsorption of N2 on rutile SnO₂(110)", "what_changes": "how the surface is ended", "about": "These values are gathered from the members' own records, and the series may have further members that aren't given here. A pair of members is compared in the methods that have both. The methods disagree on it if two put it in opposite orders, each by more than any stated margin, and it's otherwise too close to tell if one is within that margin. Signs are counted likewise. A percentage is null where the mean size is within the margin. Agreement between methods doesn't show that they're right.", "quantities": [{"quantity": "adsorption energy, in eV", "methods_and_checks": ["Plane-wave PAW DFT, with one adsorbate in a periodic slab's cell. A learned potential proposed the poses, r²SCAN+rVV10 relaxed the best, and the other functionals took its lowest structure, which they relaxed again on metals and left as it was elsewhere, so another form may be lower in them. Each value is for the lowest structure found in which the adsorbate stays whole, counted from the clean slab and the free adsorbate, and is negative for binding. A member that reacted in every start, or in effect in its lowest structure, is missing. Reactions weren't searched for and no barrier was calculated, so a member with no remark on a lower product may be only metastable too. Members can also differ in their cell, as each one's coverage shows, and unlike surfaces in their slab's thickness and in how fully they're ended."], "members": [{"member": "bare rutile SnO₂(110)", "note": "0.8 per nm²; N partly bonded to the surface's Sn at 2.56 Å", "r²SCAN+rVV10": -0.42, "rev-vdW-DF2": -0.31, "RPBE-D3": -0.24, "HSE06-D3": -0.41, "ωB97M-V": -0.44}, {"member": "fluorinated rutile SnO₂(110), with 4.7 terminal F and 4.7 bridging F per nm²", "note": "0.8 per nm²; no bond to the surface; its class is unchecked against measurements", "r²SCAN+rVV10": -0.17, "rev-vdW-DF2": -0.13, "RPBE-D3": -0.12, "HSE06-D3": -0.17, "ωB97M-V": -0.17}, {"member": "hydroxylated rutile SnO₂(110), with 4.7 terminal OH and 4.7 bridging OH per nm²", "note": "0.8 per nm²; hydrogen-bonded; its class is unchecked against measurements", "r²SCAN+rVV10": -0.15, "rev-vdW-DF2": -0.13, "RPBE-D3": -0.14, "HSE06-D3": -0.17, "ωB97M-V": -0.16}], "agreement": {"margin": 0.05, "all methods": {"on_each_member's_sign": {"agree": 3, "disagree": 0}, "on_each_pair's_order": {"agree": 2, "disagree": 0, "too_close_to_tell": 1}}, "rev-vdW-DF2 against r²SCAN+rVV10": {"on_each_member's_sign": {"agree": 3, "disagree": 0}, "on_each_pair's_order": {"agree": 2, "disagree": 0, "too_close_to_tell": 1}, "mean_difference": 0.0567, "mean_absolute_difference_as_percent_of_the_mean_size": 23.0, "mean_absolute_difference_in_changes_between_members_as_percent_of_their_mean_size": 33.3}, "RPBE-D3 against r²SCAN+rVV10": {"on_each_member's_sign": {"agree": 3, "disagree": 0}, "on_each_pair's_order": {"agree": 2, "disagree": 0, "too_close_to_tell": 1}, "mean_difference": 0.08, "mean_absolute_difference_as_percent_of_the_mean_size": 32.4, "mean_absolute_difference_in_changes_between_members_as_percent_of_their_mean_size": 63.0}, "HSE06-D3 against r²SCAN+rVV10": {"on_each_member's_sign": {"agree": 3, "disagree": 0}, "on_each_pair's_order": {"agree": 2, "disagree": 0, "too_close_to_tell": 1}, "mean_difference": -0.00333, "mean_absolute_difference_as_percent_of_the_mean_size": 4.1, "mean_absolute_difference_in_changes_between_members_as_percent_of_their_mean_size": 11.1}, "ωB97M-V against r²SCAN+rVV10": {"on_each_member's_sign": {"agree": 3, "disagree": 0}, "on_each_pair's_order": {"agree": 2, "disagree": 0, "too_close_to_tell": 1}, "mean_difference": -0.01, "mean_absolute_difference_as_percent_of_the_mean_size": 4.1, "mean_absolute_difference_in_changes_between_members_as_percent_of_their_mean_size": 7.4}}}]}